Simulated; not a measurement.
{"formula": "Rb2VO2F3", "space_group": "Pnma", "property": "Bader charges", "method": {"name": "r²SCAN, with Bader's analysis of the density", "program": "our DFT code", "known_error": "In our tests on over 100 crystals, our DFT code's and VASP's mean charges of an element differed by 0.01 e in the median, and by about 0.3 e at most, in perchlorates, where our DFT code's match a calculation with all the electrons."}, "notes": ["Sites are numbered by element in the order of the structure's list, and are given only where an element's atoms differ by 0.05 e or more.", "A Bader charge is not an oxidation state: in a salt it's usually smaller, and in an alloy it also counts how the atoms share the space.", "Our own script averages the atoms' charges, and gives any maximum of the density on a bond between two like atoms of a non-metal or metalloid to those atoms.", "The remaining notes are on the crystal's structure and ground state.", "In a chromate or an alkali metal's vanadate, the gap in r²SCAN can be too wide, as four were by 15 to 23% in our tests."], "values": {"mean_charges_e": {"Rb": 0.91, "V": 2.34, "O": -0.92, "F": -0.77}, "charges_of_unlike_sites_e": {"F1": -0.82, "F2": -0.75, "F3": -0.73}, "mean_basin_volumes_Å3": {"Rb": 24.1, "V": 6.6, "O": 16.3, "F": 14.0}}, "structure": {"cell": {"a": 7.551, "b": 5.813, "c": 11.807}, "sites": [["Rb", "4c", 0.0218, 0.25, 0.2169], ["Rb", "4c", 0.3203, 0.25, 0.9125], ["V", "4c", 0.3063, 0.25, 0.5728], ["O", "8d", 0.1901, 0.0297, 0.6157], ["F", "4a", 0, 0, 0], ["F", "4c", 0.2284, 0.25, 0.4206], ["F", "4c", 0.4759, 0.25, 0.6871]], "relaxed_in": "r²SCAN", "starting_structure": "a guess, made by putting other elements into another crystal's structure, and relaxing or resizing it with learned potentials"}, "ground_state": {"method": "r²SCAN", "program": "our DFT code", "energy_above_hull_meV_per_atom": 0, "magnetic_order": "none"}, "run_times": {"this_property": ["Our DFT code, r²SCAN single point with Bader charges (32 atoms, 80 k-points): 27 s on 16 vCPUs (Intel Xeon)."]}}